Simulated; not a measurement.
{"material": "Fm-3m NaCl(110) on Fm-3m CeO₂(110)", "family": "junctions of semiconductors and insulators", "design": {"substrate": "CeO2", "film": "NaCl", "fit": 1}, "method": "One abrupt interface between two stoichiometric slabs in vacuum, at 0 K, with the film strained to the substrate. Indices are on the axes of each space group's standard setting. Each crystal was relaxed beforehand in r²SCAN+rVV10 in VASP. The learned potential PET-MAD ranked its faces and endings, and with D3 chose the arrangement, and but for magnetic metals and some other magnets set the film's thinning and inner displacements and each slab's far face, which DFT holds as they are. r²SCAN+rVV10 in our DFT code (PAW, 480 eV, dipole correction) relaxed up to 6 Å on each side of the interface, and the same atoms of each slab alone, for up to three pairs of endings. The values are those of the pair with the highest work of separation less the cost of its two cuts, which is the potential's less what the bare slabs gain in DFT. Band edges are those of the unstrained bulk crystals in HSE06, plus any spin–orbit shift from r²SCAN in VASP, lined up by the atoms' potentials in each slab's middle, and followed to the interface along any field there.", "check_against_measurements": {"summary": "The valence offsets were compared with published measurements on 103 pairs, whatever face was measured, and the conduction offsets on 40, many of them derived from measured gaps. They were 0.91 and 0.93 eV off (root mean square). Half of the valence offsets were within 0.38 eV, but 19 missed by over 1 eV, and the worst by 3.9 eV. Sorted afterwards, those with a face that is said to be made neutral by a partly filled plane, or with a warning of a field, did no better than predicting no change, and those with a gap of over 6 eV were about 1.2 eV off. The work and the dipole are unchecked. About a fifth of the library was added after this comparison: most of its magnets, ordered alloys and semimetals, every crystal of over 24 atoms, and those with Pr, Nd or a noble gas.", "properties": {"valence offset": {"bar": "missed, with a mean error in a change of 0.92 eV, against a bar of 0.35 and 1.76 for predicting no change", "least_change_taken_as_resolved": "0.95 eV"}, "conduction offset": {"bar": "missed, with a mean error in a change of 0.70 eV, against a bar of 0.35 and 1.42 for predicting no change", "least_change_taken_as_resolved": "0.95 eV"}}}, "known_limit": "Our DFT code often warns that a k-mesh, which is shifted off Γ, lacks the crystal's symmetry. For 107 bulk crystals with that warning, the HSE06 gaps were within 0.1 eV of VASP's. Its effect on the slabs is untested.", "warnings": ["Nothing tests how far the two crystals would react in time, or whether this interface could be grown. Other faces, endings or oxygen contents can give very different values."], "caution": "Some of these results are doubtful; see the notes after them.", "substrate": {"formula": "CeO2", "space_group": "Fm-3m", "lattice_lengths_A": [5.422, 5.422, 5.422], "face": "(110)", "cells_in_the_ending": 1, "outer_planes_before_relaxing": "CeO₂, CeO₂ at 1.9 Å", "on_the_relaxed_bare_face": "each element's outermost atom lies at a depth of 0.0 Å for O and 0.1 Å for Ce", "hse06_gap_eV": 3.48, "r2scan_rvv10_gap_without_spin_orbit_coupling_eV": 2.23, "spin_orbit_coupling_included": true, "bare_ionisation_energy_eV": 6.04, "bare_electron_affinity_eV": 2.57}, "film": {"formula": "NaCl", "space_group": "Fm-3m", "lattice_lengths_A": [5.551, 5.551, 5.551], "face": "(110)", "cells_in_the_ending": 1, "outer_planes_before_relaxing": "NaCl, NaCl at 2.0 Å", "on_the_relaxed_bare_face": "each element's outermost atom lies at a depth of 0.0 Å for Cl and 0.2 Å for Na", "note": "The lattice lengths are the unstrained crystal's, and the bare levels the strained film's.", "hse06_gap_eV": 6.69, "r2scan_rvv10_gap_without_spin_orbit_coupling_eV": 6.02, "spin_orbit_coupling_included": false, "bare_ionisation_energy_eV": 7.78, "bare_electron_affinity_eV": 1.09}, "fit": "1 cell of NaCl(110) on 1 of CeO₂(110), with [1-10] along [1-10], in 20.8 Å² and 50 atoms; the film is strained by −2.3% and −2.3% in the plane and +2.0% along its normal", "values": {"valence_offset_eV": 0.12, "conduction_offset_eV": 3.33, "work_of_separation_J_per_m2": 0.97, "shortest_distance_across_A": 2.36, "interface_dipole_eV": 1.86, "alignment": "between types I and II, as the two valence edges are nearly level"}, "standard_errors": {}, "definitions": {"valence_offset_eV": "The film's valence edge less the substrate's.", "conduction_offset_eV": "The film's conduction edge less the substrate's.", "work_of_separation_J_per_m2": "The energy to part the interface into two relaxed slabs, with the film still strained.", "shortest_distance_across_A": "The shortest distance between an atom of the substrate and one of the film.", "interface_dipole_eV": "How far joining raises the film's levels against the substrate's, from where a common vacuum level puts them."}, "search": ["the learned potential PET-MAD, with D3's dispersion, relaxed 32 placings, and has a work of separation of 1.03 J/m² for this one", "CeO₂ ends, before relaxing and in one cell of its face, in CeO₂, CeO₂ at 1.9 Å", "NaCl ends, before relaxing and in one cell of its face, in NaCl, NaCl at 2.0 Å"], "other_endings": [], "bonding": "shortest distance across 2.36 Å (Na–O, the film's atom first); contacts within 1.17 times their covalent radii and 0.7 Å of both atoms' shortest: Na–O 9.6 per nm² at 2.36–2.38 Å, Cl–Ce 4.8 per nm² at 2.80 Å", "structure": {"cell_A": [[3.834, 0.0, 0.0], [0.0, 5.422, 0.0], [0.0, 0.0, 51.2]], "symbols": "Ce O O Ce O O Ce O O Ce O O Ce O O Ce O O Ce O O Ce O O Ce O O Ce O O Na Cl Na Cl Na Cl Na Cl Na Cl Na Cl Na Cl Na Cl Na Cl Na Cl", "substrate_atoms": 30, "positions_from_the_learned_potential_A": [[1.92, 2.71, 6.83], [3.83, 3.99, 6.7], [0.0, 1.42, 6.7], [0.0, 5.42, 8.46], [1.92, 1.36, 8.57], [1.92, 4.06, 8.57], [1.92, 2.71, 10.53], [3.83, 4.06, 10.49], [0.0, 1.35, 10.49], [3.83, 0.0, 12.4], [1.92, 1.36, 12.4], [1.92, 4.07, 12.4], [1.92, 2.71, 14.31], [3.83, 4.07, 14.31], [0.0, 1.36, 14.31], [0.0, 0.0, 16.23], [1.92, 1.36, 16.23], [1.92, 4.07, 16.23], [1.92, 2.71, 18.15], [0.0, 4.07, 18.15], [3.83, 1.36, 18.15], [3.83, 0.0, 20.02], [1.92, 1.36, 20.06], [1.92, 4.07, 20.06], [1.92, 2.72, 22.04], [3.83, 4.07, 21.95], [3.83, 1.36, 21.98], [3.83, 0.01, 23.76], [1.92, 1.33, 23.94], [1.92, 4.1, 23.83], [1.89, 5.01, 44.29], [1.91, 2.29, 44.5], [3.82, 2.29, 42.54], [3.82, 5.0, 42.43], [1.9, 5.01, 40.42], [1.9, 2.29, 40.48], [3.82, 2.3, 38.46], [3.82, 5.01, 38.46], [1.9, 5.01, 36.45], [1.9, 2.3, 36.45], [3.82, 2.3, 34.45], [3.82, 5.01, 34.45], [1.9, 5.01, 32.45], [1.9, 2.3, 32.45], [3.81, 2.29, 30.39], [3.82, 5.0, 30.48], [1.92, 5.02, 28.53], [1.9, 2.27, 28.44], [1.92, 2.82, 25.81], [3.83, 4.82, 26.5]], "relaxed_positions_A": [[1.92, 2.71, 6.83], [3.83, 3.99, 6.7], [0.0, 1.42, 6.7], [0.0, 5.42, 8.46], [1.92, 1.36, 8.57], [1.92, 4.06, 8.57], [1.92, 2.71, 10.53], [3.83, 4.06, 10.49], [0.0, 1.35, 10.49], [3.83, 0.0, 12.4], [1.92, 1.36, 12.4], [1.92, 4.07, 12.4], [1.92, 2.71, 14.31], [3.83, 4.07, 14.31], [0.0, 1.36, 14.31], [0.0, 0.0, 16.23], [1.92, 1.36, 16.23], [1.92, 4.07, 16.23], [1.92, 2.71, 18.15], [0.0, 4.07, 18.15], [3.83, 1.36, 18.15], [3.83, 0.0, 20.04], [1.92, 1.36, 20.07], [1.92, 4.07, 20.06], [1.92, 2.72, 22.04], [3.83, 4.08, 21.96], [3.83, 1.36, 21.99], [3.83, 0.0, 23.77], [1.92, 1.33, 23.95], [1.92, 4.12, 23.83], [1.9, 5.01, 44.31], [1.91, 2.3, 44.52], [3.83, 2.3, 42.55], [3.82, 5.01, 42.44], [1.91, 5.01, 40.44], [1.91, 2.3, 40.5], [3.82, 2.3, 38.47], [3.82, 5.01, 38.47], [1.91, 5.01, 36.47], [1.91, 2.3, 36.47], [3.82, 2.3, 34.47], [3.82, 5.01, 34.47], [1.91, 5.01, 32.47], [1.91, 2.3, 32.47], [3.82, 2.29, 30.42], [3.83, 5.0, 30.48], [1.91, 5.01, 28.55], [1.91, 2.27, 28.43], [1.92, 2.82, 25.81], [3.83, 4.81, 26.5]], "largest_force_eV_per_A": 0.063}, "notes_on_the_results": {"warnings": ["The joined cell has rearranged, moving an atom of Na in NaCl by 2.1 Å, and another search could end elsewhere."]}, "run_times": ["structure search with the learned potential PET-MAD and D3 (50 atoms): 126 s on 16 vCPUs (AMD EPYC).", "r²SCAN+rVV10 potentials and edges of a bulk crystal in our DFT code (3 atoms): 14 s on 16 vCPUs (AMD EPYC).", "HSE06 band edges of a bulk crystal in our DFT code (3 atoms): 74 s on 16 vCPUs (AMD EPYC).", "r²SCAN+rVV10 potentials and edges of a bulk crystal in our DFT code (2 atoms): 4 s on 16 vCPUs (AMD EPYC).", "HSE06 band edges of a bulk crystal in our DFT code (2 atoms): 5 s on 16 vCPUs (Intel Xeon).", "r²SCAN+rVV10 relaxation of a slab in our DFT code, 2 runs (30 to 50 atoms): 128 to 390 s each on 16 vCPUs (AMD EPYC).", "r²SCAN+rVV10 single point of a slab in our DFT code, 2 runs (30 to 50 atoms): 54 to 187 s each on 16 vCPUs (AMD EPYC).", "r²SCAN+rVV10 relaxation of a slab in our DFT code (20 atoms): 16 s on 16 vCPUs (AMD EPYC).", "r²SCAN+rVV10 single point of a slab in our DFT code (20 atoms): 12 s on 16 vCPUs (Intel Xeon)."]}